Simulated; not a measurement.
{"property": "ideal tensile strength", "host": "ZrAl3", "host_structure": "D0₂₃", "load": "tension along [0 0 1]", "series": ["Ideal strengths of D0₂₃ ZrAl3", "The ideal strength of D0₂₃ crystals in tension along [0 0 1]"], "definition": "The crystal is stretched along [0 0 1], which is z, with its atoms and the other five stresses relaxed. The x axis is along [1 0 0]. The ideal strength is the first peak of the true stress against the engineering strain, along a path that keeps the cell's periodicity and the symmetry that the load leaves. It is an upper bound for a crystal with no defects, and real ones usually fail far below it.", "method": "r²SCAN, PBEsol and RPBE each relaxed the crystal and followed its own path, in VASP 6.6.1 (a patched build), in a cell of 8 atoms with 576 k-points and Methfessel–Paxton smearing of 0.2 eV. All values are from plane waves to 600 eV and the PAW datasets Zr_sv_GW and Al. Stresses were corrected for the basis's Pulay stress. An optimiser of ours relaxed whatever the load's symmetry leaves free, until what was left should change the stress by about 1% or 0.02 GPa, though a point, even the peak, can be some 6% high where the crystal is about to give way. The highest point was then nudged, within that symmetry, and relaxed again more tightly. A fall of under 2% or 0.12 GPa isn't counted as a peak. The peak is the highest calculated point, so its strain can be off by half a step, and its stress can be about 2% low. The runs had no spin, and at the highest stress a start from parallel moments found no lower state. r²SCAN's path was tested near its highest stress, and further back if it was unstable there. The test took the phonons by finite displacements (Phonopy), at the 4 wavevectors of a supercell of 32 atoms with 128 k-points, and long waves in every direction from the elastic constants under that stress. It misses instabilities at other wavevectors, and any that has healed by that strain. Wavevectors are in the conventional cell's reciprocal vectors. A long wave's stiffness isn't given where a phonon at Γ is imaginary. There is no spin–orbit coupling, zero-point motion or temperature.", "known_errors": "On the cases calculated so far, the main method missed its check against published measurements, most of them taken from abstracts or at second hand: the limit in tension should be at least the strength of the best whiskers, nanowires and sheets, and was 2.4 times that at the median of 31 axes. But it was over 10% below in 5, mostly fcc metals along [1 1 0], whose measurements are themselves doubtful. Over all, the order was right in 84% of the pairs whose measurements differ by over 30%. In a sample of cases, a finer k-mesh with less smearing moved most peaks by under 1%, but several metals' by up to 7%. Where a curve pauses, the mesh can also decide whether that pause counts as the first peak, and so change the value severalfold. Single points in a second code, our DFT code, on the same structures gave most peak stresses within 2%, and all over 1 GPa within 6%. A metal's first slope is less certain than its peak. ", "peak_stress_GPa": {"r2SCAN": 21.3, "PBEsol": 21.3, "RPBE": 18.9}, "agreement": "The methods span 2.4 GPa, or 12% of their mean size.", "strain_at_the_peak_percent": {"r2SCAN": 17.5, "PBEsol": 18.8, "RPBE": 17.5}, "how_the_path_ends": {"r2SCAN, PBEsol and RPBE": "The stress passes through a smooth peak."}, "earlier_instability": "In r²SCAN the path becomes unstable at about 14.5% strain and 20.4 GPa, which is 95% of its highest stress, by a soft phonon at q = (0.5, 0.5, 0). Beyond that the crystal would leave this path. It may fail there, or turn into a less symmetric form that carries more, which wasn't followed.", "peak_stress_over_modulus_under_this_load_r2SCAN": 0.102, "unstrained_crystal": {"space_group": "I4/mmm (139)", "conventional_cell_to_which_the_indices_refer": {"r2SCAN": {"a_ang": 3.999, "c_ang": 17.208}, "PBEsol": {"a_ang": 3.988, "c_ang": 17.178}, "RPBE": {"a_ang": 4.041, "c_ang": 17.424}}, "modulus_under_this_load_from_the_elastic_constants_r2SCAN_GPa": 209, "the_same_from_a_parabola_through_the_path's_first_three_points_r2SCAN_GPa": 211, "structure_r2SCAN": {"cell_ang": [[-2.0, 2.0, 8.604], [2.0, -2.0, 8.604], [2.0, 2.0, -8.604]], "atoms_ang": ["Zr 0.000 0.000 2.043", "Zr 0.000 0.000 15.165", "Al 0.000 2.000 0.000", "Al 2.000 0.000 0.000", "Al 0.000 2.000 4.302", "Al 2.000 0.000 4.302", "Al 0.000 0.000 6.443", "Al 0.000 0.000 10.765"]}}, "path_r2SCAN": {"columns": ["strain_percent", "stress_GPa", "energy_meV_per_atom", "volume_change_percent", "strain_along_x_percent", "strain_along_y_percent", "the_Al–Al_bond_that_stretches_most_ang"], "rows": ["0.0 | 0.0 | 0.0 | 0.0 | 0.0 | 0.0 | 2.929", "1.0 | 2.05 | 1.1 | 0.7 | -0.2 | -0.2 | 2.945", "2.5 | 4.89 | 6.7 | 1.8 | -0.4 | -0.4 | 2.974", "5.0 | 9.23 | 25.4 | 3.6 | -0.7 | -0.7 | 3.024", "7.5 | 13.1 | 55.1 | 5.6 | -0.9 | -0.9 | 3.079", "10.0 | 16.5 | 94.2 | 7.6 | -1.1 | -1.1 | 3.137", "12.5 | 19.0 | 140.8 | 9.6 | -1.3 | -1.3 | 3.201", "15.0 | 20.7 | 192.6 | 11.5 | -1.5 | -1.5 | 3.273", "17.5 | 21.3 | 247.2 | 13.0 | -1.9 | -1.9 | 3.355", "20.0 | 21.2 | 302.2 | 14.6 | -2.3 | -2.3 | 3.445", "22.5 | 18.9 | 352.4 | 15.1 | -3.0 | -3.0 | 3.631"]}, "tests_of_stability_r2SCAN": {"columns": ["strain_percent", "lowest_phonon", "stiffness_of_the_softest_long_wave_GPa"], "rows": ["10.0 | 2.15 THz at q = (0, 0, 1) | 53.9", "12.5 | 1.53 THz at q = (0.5, 0.5, 0) | 47.2", "15.0 | 0.75i THz at q = (0.5, 0.5, 0) | –"]}, "path_PBEsol_strain_percent_and_stress_GPa": "0.0 -0.01; 1.0 1.96; 2.5 4.69; 5.0 8.93; 7.5 12.8; 10.0 16.0; 12.5 18.5; 15.0 20.3; 17.5 21.2; 18.8 21.3; 20.0 21.2; 22.5 19.4", "path_RPBE_strain_percent_and_stress_GPa": "0.0 -0.01; 1.0 1.79; 2.5 4.29; 5.0 8.17; 7.5 11.6; 10.0 14.5; 12.5 16.7; 15.0 18.2; 17.5 18.9; 20.0 18.7; 22.5 17.1", "at_the_highest_stress_r2SCAN": {"space_group": "I4/mmm (139)", "stresses_xx_yy_zz_yz_xz_xy_GPa_tension_positive": [-0.02, -0.02, 21.3, 0.0, 0.0, 0.0], "bonds_in_the_cell_with_their_lengths_unstrained_and_here_ang": ["8 Al–Al: 2.93 to 3.35", "8 Zr–Al: 2.86 to 3.18", "8 Zr–Al: 3.02 to 3.22", "8 Al–Al: 2.94 to 3.05", "8 Zr–Al: 2.83 to 2.78", "8 Al–Al: 2.83 to 2.77"], "structure": {"cell_ang": [[-1.961, 1.961, 10.11], [1.961, -1.961, 10.11], [1.961, 1.961, -10.11]], "atoms_ang": ["Zr 0.000 0.000 2.497", "Zr 0.000 0.000 17.722", "Al 0.000 1.961 0.000", "Al 1.961 0.000 0.000", "Al 0.000 1.961 5.055", "Al 1.961 0.000 5.055", "Al 0.000 0.000 7.777", "Al 0.000 0.000 12.443"]}}, "run_times": ["r²SCAN relaxation of the crystal, in VASP (8 atoms): 1,007 s on 32 vCPUs (Intel Xeon).", "r²SCAN relaxations along the path, in VASP, 3 runs (8 atoms): 777 to 1,441 s each on 32 vCPUs (AMD EPYC, Intel Xeon).", "r²SCAN single point at the peak, and a trial of moments, in VASP (8 atoms): 1,051 s on 32 vCPUs (Intel Xeon).", "r²SCAN phonons and stiffness of the unstrained crystal, in VASP (32 atoms): 8,121 s on 32 vCPUs (Intel Xeon).", "r²SCAN phonons and stiffness of the strained crystal, in VASP, 3 runs (32 atoms): 5,365 to 7,653 s each on 32 vCPUs (AMD EPYC, Intel Xeon).", "PBEsol relaxation of the crystal, in VASP (8 atoms): 119 s on 32 vCPUs (AMD EPYC).", "PBEsol relaxations along the path, in VASP (8 atoms): 1,059 s on 32 vCPUs (AMD EPYC).", "RPBE relaxation of the crystal, in VASP (8 atoms): 197 s on 32 vCPUs (AMD EPYC).", "RPBE relaxations along the path, in VASP (8 atoms): 1,214 s on 32 vCPUs (AMD EPYC)."]}